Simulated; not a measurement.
{"formula": "Ba3ThF10", "space_group": "Cmcm", "property": "orbital make-up of the electronic states", "method": {"name": "r²SCAN, with Löwdin's projections of the states", "program": "our DFT code", "known_error": "In our tests on 61 crystals, our DFT code and VASP agreed within 0.05 eV on a centre and 1 point on a share nine times in ten, but another choice of orbitals often changes a share by 10 to 60% of itself, and typically moves a centre by 0.1 eV, or by 0.3 for an early metal's d and 0.7 for a metal's p."}, "notes": ["Our DFT code projects the states on free atoms' orbitals, made orthogonal by Löwdin's method, and our own script averages over energy, so counts and shares are approximate.", "A shell's centre is the mean energy of the middle 80% of its filled states, over all its element's atoms, and its marks are the means around their 10% and 90% points. Its count includes its share of the bonds, so a formally empty shell has one too.", "What a shell has below the lowest energy that is counted, as in the 2s bands of N, O and F, is left out, so its count can be short.", "Energies are from the valence-band top, and states are counted down to −12 eV, or −17 for Ba 5p. A shell may have gaps between its marks, so its centre is a mean and needn't be a level. Weight in a distant band can pull a mark far out, and the centre too.", "The shares of the highest filled and the lowest empty state are means over any states that are degenerate with them. Those within 0.3 eV can differ, since a flatter band nearby can outweigh that state.", "In reality the 5f states of Th are much changed by spin–orbit coupling and by correlation, which are left out, so their figures are only a rough guide.", "The rest of the states lies in shells that aren't named, such as most elements' outer s, or in no orbital, as between the atoms. At the lowest empty state it is so large that the named shells are a poor description. Most metals' empty p shells aren't projected on, so their neighbours' counts and shares take in part of that weight.", "The empty d shell of Ba is projected on for the shares, and not for the counts.", "The d shells of Ba and Th are wide enough to take in part of the neighbours' states, so their weight in the filled states can be too high.", "The f shell of Th is empty in the free atom, so its count is mixed in from other states, and its weight in the filled states depends much on the projection.", "r²SCAN puts the empty f levels of Th too low, so their share of the lowest empty states can be too high.", "These states are calculated without spin–orbit coupling, which would split Ba 5p, Th 5f and Th 6d.", "The remaining notes are on the crystal's structure and ground state.", "The gap of a halide in r²SCAN is typically 25 to 35% too narrow, by our tests.", "With spin–orbit coupling a gap in r²SCAN is usually too narrow, so it needn't be nearer the real one than the gap without."], "structure": {"cell": {"a": 11.149, "b": 13.561, "c": 6.36}, "sites": [["Ba", "4c", 0, 0.1082, 0.25], ["Ba", "8g", 0.218, 0.3918, 0.25], ["Th", "4c", 0, 0.6804, 0.25], ["F", "8e", 0.1353, 0, 0], ["F", "8f", 0, 0.4022, 0.0564], ["F", "8g", 0.1743, 0.5881, 0.25], ["F", "16h", 0.1246, 0.2239, 0.5264]], "relaxed_in": "r²SCAN", "starting_structure": "a guess, made by putting other elements into another crystal's structure, and relaxing or resizing it with learned potentials"}, "values": {"filled_shells": {"Ba 5p": {"electrons_per_atom": 5.9, "centre_eV": -8.53, "lower_mark_eV": -8.7, "upper_mark_eV": -7.4}, "Th 6d": {"electrons_per_atom": 1.2, "centre_eV": -2.33, "lower_mark_eV": -3.0, "upper_mark_eV": -1.6}, "Th 5f": {"electrons_per_atom": 0.6, "centre_eV": -1.46, "lower_mark_eV": -2.0, "upper_mark_eV": -0.6}, "F 2p": {"electrons_per_atom": 5.7, "centre_eV": -1.2, "lower_mark_eV": -2.4, "upper_mark_eV": -0.3}}, "shares_within_0.3_eV_of_the_valence_band_top_percent": {"F 2p": 94, "Ba 5d": 1, "Th 5f": 1, "the rest": 5}, "shares_within_0.3_eV_of_the_conduction_band_bottom_percent": {"Th 5f": 74, "Ba 5d": 11, "Th 6d": 5, "F 2p": 5, "the rest": 6}, "shares_of_the_highest_filled_state_percent": {"F 2p": 91, "Th 5f": 1, "Th 6d": 1, "the rest": 7}, "shares_of_the_lowest_empty_state_percent": {"Th 5f": 16, "Ba 5d": 13, "Th 6d": 12, "F 2p": 4, "the rest": 55}}, "ground_state": {"method": "r²SCAN", "program": "our DFT code", "energy_above_hull_meV_per_atom": 0, "magnetic_order": "none"}, "notes_on_the_results": {"notes": ["The highest energy at which Ba 5p holds most of the states is −8.12 eV, and the next band begins 5.35 eV above that."]}, "run_times": {"this_property": ["Our DFT code, r²SCAN single point with density of states, 2 runs (28 atoms, 36 k-points, 441-point k-mesh for the density of states): 78 to 89 s each on 16 vCPUs (Intel Xeon).", "Of these, the runs added for the analysis of the shells (methods run: r²SCAN) used 24 vCPU-minutes.", "Of these, the runs added for the analysis of the band edges (methods run: r²SCAN) used 21 vCPU-minutes.", "A calculation may also rest on runs that weren't added for it."]}}